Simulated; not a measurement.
{"series": "The 180° wall on (010), with the tetragonal pattern reversed and the polar layers in register, which is locally Pbca, moving so that the threefold oxygens pass through the cations' plane, into the next tetrahedron along c, in HfO₂, with Si in place of Hf, neutral, at (0, 0, 0) of the non-polar parent's cell", "what_changes": "the cell's width", "about": "These values are gathered from the members' own records, and the series may have further members that aren't given here. A pair of members is compared in the methods that have both. The methods disagree on it if two put it in opposite orders, each by more than any stated margin, and it's otherwise too close to tell if one is within that margin. Signs are counted likewise. A percentage is null where the mean size is within the margin. Agreement between methods doesn't show that they're right.", "quantities": [{"quantity": "the defect's binding energy to the wall, in eV", "methods_and_checks": ["Plane-wave PAW DFT at 0 K in the DFT code. The structures are r²SCAN+rVV10's, and the other methods are single points on those, scaled to their own lattices. No measured binding energy was found. In cells of 1.5 to 2.25 times the area, those of 54 cases in wurtzites changed on average by 7% of their mean size (one more took another form), three in PbTiO₃ by 27% and nine in HfO₂ by 23%."], "members": [{"member": "one defect to 53 Å²", "r²SCAN+rVV10": 0.01, "r²SCAN": 0.009, "PBEsol": 0.01, "LDA": 0.011, "HSE06": 0.007}, {"member": "one defect to 106 Å²", "r²SCAN+rVV10": 0.007, "r²SCAN": 0.007, "PBEsol": 0.007, "LDA": 0.008, "HSE06": 0.007}], "agreement": {"margin": 0.02, "all methods": {"on_each_member's_sign": {"agree": 0, "disagree": 0, "too_close_to_tell": 2}, "on_each_pair's_order": {"agree": 0, "disagree": 0, "too_close_to_tell": 1}}, "r²SCAN against r²SCAN+rVV10": {"on_each_member's_sign": {"agree": 0, "disagree": 0, "too_close_to_tell": 2}, "on_each_pair's_order": {"agree": 0, "disagree": 0, "too_close_to_tell": 1}, "mean_difference": -0.0005, "mean_absolute_difference_as_percent_of_the_mean_size": null, "mean_absolute_difference_in_changes_between_members_as_percent_of_their_mean_size": null}, "PBEsol against r²SCAN+rVV10": {"on_each_member's_sign": {"agree": 0, "disagree": 0, "too_close_to_tell": 2}, "on_each_pair's_order": {"agree": 0, "disagree": 0, "too_close_to_tell": 1}, "mean_difference": 0.0, "mean_absolute_difference_as_percent_of_the_mean_size": null, "mean_absolute_difference_in_changes_between_members_as_percent_of_their_mean_size": null}, "LDA against r²SCAN+rVV10": {"on_each_member's_sign": {"agree": 0, "disagree": 0, "too_close_to_tell": 2}, "on_each_pair's_order": {"agree": 0, "disagree": 0, "too_close_to_tell": 1}, "mean_difference": 0.001, "mean_absolute_difference_as_percent_of_the_mean_size": null, "mean_absolute_difference_in_changes_between_members_as_percent_of_their_mean_size": null}, "HSE06 against r²SCAN+rVV10": {"on_each_member's_sign": {"agree": 0, "disagree": 0, "too_close_to_tell": 2}, "on_each_pair's_order": {"agree": 0, "disagree": 0, "too_close_to_tell": 1}, "mean_difference": -0.0015, "mean_absolute_difference_as_percent_of_the_mean_size": null, "mean_absolute_difference_in_changes_between_members_as_percent_of_their_mean_size": null}}}, {"quantity": "the barrier of the step through the defect, as the mean of its two directions, less the clean wall's, in eV", "methods_and_checks": ["Plane-wave PAW DFT at 0 K in the DFT code. The structures are r²SCAN+rVV10's, and the other methods are single points on those, scaled to their own lattices. These barriers are for a periodic cell, and none has been checked against a measurement. In AlN eight defects' effects on one changed by 100% of their mean size, on average, in a cell of twice the area."], "members": [{"member": "one defect to 53 Å²", "r²SCAN+rVV10": -0.177, "r²SCAN": -0.195, "PBEsol": -0.203, "LDA": -0.231, "HSE06": -0.242}, {"member": "one defect to 106 Å²", "r²SCAN+rVV10": -0.357, "r²SCAN": -0.374, "PBEsol": -0.357, "LDA": -0.382, "HSE06": -0.424}], "agreement": {"margin": 0.02, "all methods": {"on_each_member's_sign": {"agree": 2, "disagree": 0}, "on_each_pair's_order": {"agree": 1, "disagree": 0}}, "r²SCAN against r²SCAN+rVV10": {"on_each_member's_sign": {"agree": 2, "disagree": 0}, "on_each_pair's_order": {"agree": 1, "disagree": 0}, "mean_difference": -0.0175, "mean_absolute_difference_as_percent_of_the_mean_size": 6.6, "mean_absolute_difference_in_changes_between_members_as_percent_of_their_mean_size": 0.6}, "PBEsol against r²SCAN+rVV10": {"on_each_member's_sign": {"agree": 2, "disagree": 0}, "on_each_pair's_order": {"agree": 1, "disagree": 0}, "mean_difference": -0.013, "mean_absolute_difference_as_percent_of_the_mean_size": 4.9, "mean_absolute_difference_in_changes_between_members_as_percent_of_their_mean_size": 14.4}, "LDA against r²SCAN+rVV10": {"on_each_member's_sign": {"agree": 2, "disagree": 0}, "on_each_pair's_order": {"agree": 1, "disagree": 0}, "mean_difference": -0.0395, "mean_absolute_difference_as_percent_of_the_mean_size": 14.8, "mean_absolute_difference_in_changes_between_members_as_percent_of_their_mean_size": 16.1}, "HSE06 against r²SCAN+rVV10": {"on_each_member's_sign": {"agree": 2, "disagree": 0}, "on_each_pair's_order": {"agree": 1, "disagree": 0}, "mean_difference": -0.066, "mean_absolute_difference_as_percent_of_the_mean_size": 24.7, "mean_absolute_difference_in_changes_between_members_as_percent_of_their_mean_size": 1.1}}}, {"quantity": "the highest climb to pass the defect, in the harder direction, less the clean wall's barrier, in eV", "methods_and_checks": ["Plane-wave PAW DFT at 0 K in the DFT code. The structures are r²SCAN+rVV10's, and the other methods are single points on those, scaled to their own lattices. These barriers are for a periodic cell, and none has been checked against a measurement. In AlN eight defects' effects on one changed by 100% of their mean size, on average, in a cell of twice the area."], "members": [{"member": "one defect to 53 Å²", "r²SCAN+rVV10": 0.402, "r²SCAN": 0.414, "PBEsol": 0.354, "LDA": 0.335, "HSE06": 0.419}, {"member": "one defect to 106 Å²", "r²SCAN+rVV10": 0.3, "r²SCAN": 0.311, "PBEsol": 0.251, "LDA": 0.223, "HSE06": 0.309}], "agreement": {"margin": 0.02, "all methods": {"on_each_member's_sign": {"agree": 2, "disagree": 0}, "on_each_pair's_order": {"agree": 1, "disagree": 0}}, "r²SCAN against r²SCAN+rVV10": {"on_each_member's_sign": {"agree": 2, "disagree": 0}, "on_each_pair's_order": {"agree": 1, "disagree": 0}, "mean_difference": 0.0115, "mean_absolute_difference_as_percent_of_the_mean_size": 3.3, "mean_absolute_difference_in_changes_between_members_as_percent_of_their_mean_size": 1.0}, "PBEsol against r²SCAN+rVV10": {"on_each_member's_sign": {"agree": 2, "disagree": 0}, "on_each_pair's_order": {"agree": 1, "disagree": 0}, "mean_difference": -0.0485, "mean_absolute_difference_as_percent_of_the_mean_size": 13.8, "mean_absolute_difference_in_changes_between_members_as_percent_of_their_mean_size": 1.0}, "LDA against r²SCAN+rVV10": {"on_each_member's_sign": {"agree": 2, "disagree": 0}, "on_each_pair's_order": {"agree": 1, "disagree": 0}, "mean_difference": -0.072, "mean_absolute_difference_as_percent_of_the_mean_size": 20.5, "mean_absolute_difference_in_changes_between_members_as_percent_of_their_mean_size": 9.8}, "HSE06 against r²SCAN+rVV10": {"on_each_member's_sign": {"agree": 2, "disagree": 0}, "on_each_pair's_order": {"agree": 1, "disagree": 0}, "mean_difference": 0.013, "mean_absolute_difference_as_percent_of_the_mean_size": 3.7, "mean_absolute_difference_in_changes_between_members_as_percent_of_their_mean_size": 7.8}}}]}